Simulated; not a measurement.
{"reaction": "TaH(CH3O)4 + H2 → TaH2(CH3O)3 + CH3OH", "what": "Hydrogenolysis in the gas: one H of H2 takes the place of CH3O on Ta, and that leaves with the other.", "about": "One reaction of two uncharged molecules in the gas. The first is a precursor for atomic layer or chemical vapour deposition, a fragment of one or the product of its earlier exchanges, and the other a co-reactant, etchant, by-product or radical that it may meet. Such reactions run where doses overlap, and are only analogues of those on a surface. The reaction was listed by rule, so the same pair may react faster in another way, and its molecules may never have been made. Each is taken as a monomer, though some, such as BH3 and many of Al's, dimerise. Formulas show which atoms are joined, and no multiple bonds.", "method": {"program": "PySCF 2.15.1, in Gaussian basis sets with density fitting. Elements beyond Kr have scalar-relativistic core potentials, and lighter ones no relativity.", "search": "The learned potential OrbMol-v2 searched each molecule's shapes, conformers and spins. It sought the path from random guesses with the bonds half made, and by drawing the free molecules together, and followed each saddle down on both sides. Isomers of one complex are taken to interconvert freely.", "structures": "The lowest few forms of each molecule and the lowest path's saddles were relaxed in ωB97X-D3(BJ), in def2-TZVP with def2-SVP on C and H. So were that path's intermediates, and the reactants' complex and the deepest one where the potential binds them by over 34 kJ/mol, in one whole spin. That functional also gave the harmonic vibrations (by finite differences), the dipoles, the Mayer bond orders and the Hirshfeld charges, whose free atoms are spherical, spin-restricted Hartree–Fock ones.", "energies": "Single points on those structures in def2-TZVPD, with no counterpoise correction. ωB97M-V is the main method, and each molecule has the spin that is lowest in it. Open shells are unrestricted, and so is a singlet saddle, pair's complex or molecule with a partly filled d shell, where ωB97X-D3(BJ) finds that lower. Those states were tested for stability only in that functional, from which the others start. The d⁰ molecules of Cr, Ru and Os were tested too, unless a doubt says otherwise, but are taken as open shells only where all four functionals prefer that by 8 kJ/mol or more, since exact exchange favours it. Other singlet molecules are restricted and untested. r²SCAN has no exact exchange, and usually puts barriers too low. Spin–orbit coupling is left out, but for the levels of free O, OH and halogen atoms, which are from separate first-order PBE0 runs in our DFT code.", "thermal_terms": "Ideal gases at 1 bar, of rigid rotors with unscaled harmonic vibrations, each in one conformer. The entropy of modes under about 100 cm⁻¹ is damped by Grimme's formula. All the methods share these terms.", "rates": "Transition-state theory from the free reactants over each saddle, with Eckart's tunnelling. That is in series with their meeting, as hard spheres 5 Å across, and with the products' parting, by detailed balance with such a meeting (or for a single product, with its falling apart at kT/h). They're forward rates, in the limit of high pressure, with any complex in a steady state. An error of 10 kJ/mol changes one eightfold at 300 °C. The shared entropies' error can be tenfold too, and isn't in the spread."}, "known_errors": ["Against measurements on small molecules, ωB97M-V missed three of our five marks. Its reaction enthalpies are off by 7 kJ/mol on average (8%) in 27 cases with no transition metal, which passed, and by 20 (24%) in 14 with one, which missed. Its 16 rates of abstraction are off threefold on average, which passed. Its 12 other rates are off twentyfold, and their changes between like cases by 106%, which missed. The worst are its only two of transition metals: Ti(NMe2)4 with NH3 is ten million times too slow, for no known reason, and Fe(CO)4 with H2, which changes spin, 20,000 times too fast. Its 20 activation energies are off by 7 kJ/mol (42%), which missed. In that order CCSD(T), which lacks that Ti case, is off by 6%, 16%, elevenfold, eightfold and 21%. Four more cases have no calculated rate. Nearly all the rates are of silanes and germanes, and none is of Mo, W, Ru, Rh or Ir, nor of an exchange between centres, a silylation, an addition to an oxo or a transfer of O.", "In 47 random cases with a rate, most of them small, a separate search from other random starts gave one over ten times higher in 1 (2%), by 300,000 times, and over ten times lower in 2.", "DFT refines only the potential's lowest saddle for a stage, unless that fails. "], "molecules": {"TaH(CH3O)4": {"spin": "singlet", "reacting_bonds": ["Ta–O 1.91 Å, order 1.06"], "charges_e": ["Ta +0.78"], "dipole_D": 1.76, "symmetry_number": 1}, "H2": {"spin": "singlet", "reacting_bonds": ["H–H 0.76 Å, order 1.00"], "dipole_D": 0.0, "symmetry_number": 2}, "TaH2(CH3O)3": {"spin": "singlet", "reacting_bonds": ["Ta–H 1.79 Å, order 0.98"], "charges_e": ["Ta +0.70"], "dipole_D": 1.47, "symmetry_number": 1}, "CH3OH": {"spin": "singlet", "reacting_bonds": ["H–O 0.96 Å, order 0.98"], "dipole_D": 1.78, "symmetry_number": 1}}, "reaction_enthalpy_at_298_K_kJ_mol": {"ωB97M-V": 140.0, "PW6B95-D3(BJ)": 141.5, "PBE0-D3(BJ)": 135.2, "r²SCAN-D4": 149.9, "range": "14.7 kJ/mol, 10% of their mean size", "signs": "agree"}, "of_which_zero_point_kJ_mol": 17.2, "reaction_entropy_at_298_K_J_mol_K": 53.7, "ωB97M-V_reaction_free_energy_at_1_bar_kJ_mol": {"100 °C": 119.5, "200 °C": 113.8, "300 °C": 108.4, "400 °C": 103.1}, "paths": [{"whole_spin": "singlet", "tries": 176, "path": "The lowest found. A lower one may exist.", "stages": [{"saddle_between": "the reactants' complex and the products' complex, by descents on the potential, whose saddle is like this one", "imaginary_mode_cm-1": "1152i", "enthalpy_over_the_free_reactants_at_298_K_kJ_mol": {"ωB97M-V": 120.7, "PW6B95-D3(BJ)": 122.3, "PBE0-D3(BJ)": 111.7, "r²SCAN-D4": 113.1, "range": "10.6 kJ/mol, 9% of their mean size", "signs": "agree"}, "of_which_zero_point_kJ_mol": 13.9, "entropy_at_298_K_J_mol_K": -123.0, "parting": ["Ta–O 2.16 Å, order 0.49", "H–H 1.03 Å, order 0.40"], "forming": ["Ta–H 2.00 Å, order 0.54", "H–O 1.23 Å, order 0.39"], "other_bonds_between_the_two": ["Ta–H 2.04 Å, order 0.22"], "charge_on_the_first_reactants_atoms_e": 0.0, "structure_Å": "Ta 0.00 0.00 0.00; C -2.27 1.32 -1.70; H -1.78 0.97 -2.63; H -3.28 0.88 -1.64; H -2.36 2.42 -1.74; O -1.52 0.96 -0.57; C 0.12 0.40 3.19; H -0.63 1.12 3.58; H -0.15 -0.61 3.52; H 1.11 0.66 3.61; O 0.16 0.46 1.80; C -1.04 -2.06 -2.18; H -2.04 -1.63 -2.01; H -0.96 -2.97 -1.57; H -0.94 -2.33 -3.25; O -0.03 -1.12 -1.84; C 2.63 0.56 -1.59; H 3.38 -0.03 -1.03; H 2.32 0.00 -2.48; H 3.10 1.51 -1.92; O 1.52 0.85 -0.78; H -0.83 -1.51 0.50; H 0.79 -1.57 -1.04; H 1.27 -1.53 -0.13"}], "lowest_complexes_found": [{"what": "the products' complex", "enthalpy_over_the_free_reactants_at_298_K_kJ_mol": {"ωB97M-V": 80.9, "PW6B95-D3(BJ)": 88.1, "PBE0-D3(BJ)": 83.4, "r²SCAN-D4": 94.0, "range": "13.1 kJ/mol, 15% of their mean size", "signs": "agree"}, "entropy_at_298_K_J_mol_K": -112.0, "parting": ["Ta–O 2.38 Å, order 0.27", "H–H 2.06 Å, order 0.00"], "forming": ["Ta–H 1.82 Å, order 0.96", "H–O 0.96 Å, order 0.94"], "charge_on_the_first_reactants_atoms_e": -0.01}]}], "rates": {"°C": [100, 200, 300, 400], "log10_rate_constant_cm3_per_molecule_and_s": {"ωB97M-V": [-29.7, -26.0, -23.6, -21.8], "PW6B95-D3(BJ)": [-29.9, -26.2, -23.7, -22.0], "PBE0-D3(BJ)": [-28.5, -25.0, -22.7, -21.1], "r²SCAN-D4": [-28.7, -25.2, -22.9, -21.3], "range": [1.4, 1.2, 1.0, 0.9]}, "ωB97M-V_log10_chance_per_collision": [-20.9, -17.2, -14.9, -13.2], "ωB97M-V_limited_at_300_°C_by": "a saddle", "ωB97M-V_tunnelling_factor_at_the_highest_saddle": [1.0, 1.0, 1.0, 1.0]}, "run_times": ["search over shapes, conformers and spins, with the learned potential OrbMol-v2, 4 runs (2 to 22 atoms): 12 to 107 s each on 4 vCPUs (AMD EPYC, Intel Xeon).", "ωB97X-D3(BJ) relaxations and vibrations, and single points in four functionals, in PySCF, 3 runs (18 to 22 atoms): 1,054 to 2,447 s each on 8 vCPUs (AMD EPYC, Intel Xeon).", "ωB97X-D3(BJ) relaxations and vibrations, and single points in four functionals, in PySCF, 2 runs (2 to 6 atoms): 8 to 31 s each on 4 vCPUs (AMD EPYC).", "search for a reaction's path, with the learned potential OrbMol-v2, 2 runs (24 atoms): 753 to 981 s each on 16 vCPUs (AMD EPYC, Intel Xeon).", "ωB97X-D3(BJ) saddle search and vibrations, and single points in four functionals, in PySCF (24 atoms): 1,447 s on 16 vCPUs (Intel Xeon).", "ωB97X-D3(BJ) relaxation of a complex, its vibrations, and single points in four functionals, in PySCF (24 atoms): 2,336 s on 16 vCPUs (AMD EPYC).", "search for forms with the ligands in other places, with the learned potential OrbMol-v2 (18 atoms): 74 s on 4 vCPUs (AMD EPYC)."]}